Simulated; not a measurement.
{"formula": "Ba6Nb2O11", "space_group": "P1", "property": "surface energy and band edges", "of": {"face": "(1 -2 0)", "terminations": ["half a plane of O, with O at 0.24 Å beneath it as cut", "O, with half a plane of O at 0.13 Å and 2 O at 0.29 Å beneath it as cut"]}, "method": {"name": "r²SCAN on a slab", "program": "dft"}, "notes": ["The cut isn't flat, but goes round some atoms.", "The slab's two sides differ, so its energy and stress are their means, and any pair of numbers is in the order of the terminations.", "The slab is bare and stoichiometric. A learned potential (PET-OMat) chose its cut.", "The remaining notes are on the crystal's structure and ground state.", "In a wide-gap oxide of Ti, V, Nb, Ta, Mo or W, the gap in r²SCAN is typically 0 to 15% below the measured edge of absorption, by our tests."], "caution": "Some of these results are doubtful; see the notes after them.", "values": {"mean_surface_energy_J_per_m2": null, "ionisation_energy_eV": null, "electron_affinity_eV": null}, "structure": {"cell": {"a": 6.188, "b": 6.196, "c": 20.402, "alpha": 91.09, "beta": 97.44, "gamma": 119.54}, "sites": [["Ba", "1a", 0, 0, 0], ["Ba", "1a", 0.0391, 0.4949, 0.6838], ["Ba", "1a", 0.1097, 0.0774, 0.1837], ["Ba", "1a", 0.1797, 0.0384, 0.3732], ["Ba", "1a", 0.2681, 0.6294, 0.8735], ["Ba", "1a", 0.3885, 0.1807, 0.7159], ["Ba", "1a", 0.4752, 0.7615, 0.2161], ["Ba", "1a", 0.5282, 0.7223, 0.4058], ["Ba", "1a", 0.6174, 0.2939, 0.9053], ["Ba", "1a", 0.659, 0.8078, 0.5894], ["Ba", "1a", 0.7249, 0.3666, 0.0888], ["Ba", "1a", 0.9385, 0.4379, 0.5006], ["Nb", "1a", 0.2952, 0.1173, 0.5447], ["Nb", "1a", 0.3641, 0.6821, 0.0447], ["Nb", "1a", 0.7561, 0.3992, 0.2947], ["Nb", "1a", 0.8281, 0.8347, 0.7946], ["O", "1a", 0.0058, 0.5313, 0.3712], ["O", "1a", 0.0275, 0.4567, 0.9885], ["O", "1a", 0.1259, 0.8378, 0.6024], ["O", "1a", 0.1973, 0.9927, 0.8256], ["O", "1a", 0.1991, 0.7991, 0.1048], ["O", "1a", 0.2346, 0.3456, 0.6014], ["O", "1a", 0.3136, 0.4092, 0.1038], ["O", "1a", 0.3648, 0.8955, 0.4895], ["O", "1a", 0.4165, 0.9578, 0.9868], ["O", "1a", 0.4411, 0.4004, 0.2946], ["O", "1a", 0.4591, 0.6219, 0.7634], ["O", "1a", 0.4641, 0.387, 0.4854], ["O", "1a", 0.5226, 0.5571, 0.985], ["O", "1a", 0.5734, 0.0609, 0.3259], ["O", "1a", 0.6245, 0.2343, 0.6042], ["O", "1a", 0.7032, 0.9018, 0.0988], ["O", "1a", 0.7678, 0.9583, 0.8715], ["O", "1a", 0.8066, 0.2653, 0.2181], ["O", "1a", 0.8288, 0.5202, 0.7948], ["O", "1a", 0.8851, 0.738, 0.2636], ["O", "1a", 0.8872, 0.01, 0.7181], ["O", "1a", 0.9589, -0.0014, 0.4858]], "relaxed_in": "r²SCAN", "starting_structure": "a guess, made by putting other elements into another crystal's structure, and relaxing or resizing it with learned potentials", "slab": {"atoms": 228, "thickness_A": 18.6, "surface_cell": {"a": 10.77, "b": 20.4, "gamma": 99.2}}}, "ground_state": {"method": "r²SCAN", "program": "dft", "energy_above_hull_meV_per_atom": 0, "magnetic_order": "none"}, "notes_on_the_results": {"notes": ["Those differ slightly, which adds to the error of any difference between the runs, and can by itself fail a check.", "As cut, the slab has an electric field inside, from a polar cut or from charge that passes between its sides, and it wasn't relaxed. Another termination of this face needn't have one. Such a field tilts a slab's levels, and makes its energy depend on its thickness. So its figures are unreliable, and none is given as a value.", "The cut breaks 12.5 Ba–O (2.57 to 2.96 Å) and 2.8 Nb–O (1.95 to 2.02 Å) bonds per nm², besides 6.0 Ba–O (3.39 to 3.70 Å) contacts, for the two new faces together."], "on_the_method": {"known_error": "None applies, since it gives no value."}}, "run_times": {"this_property": ["The learned potential PET-OMat, first guess at the structure, which DFT may not use (38 atoms): 11 s on 4 vCPUs (AMD EPYC).", "The learned potential PET-OMat, screening and relaxations of candidate slabs, 7 runs: from 1.9 min (at most 128 atoms, 1 face) to 11 min (at most 128 atoms, 15 faces) on 16 vCPUs (AMD EPYC), summing to 35 min.", "r²SCAN single point, 26 runs: from 15 s (38 atoms, 16 k-points) to 8.8 min (114 atoms, 27 k-points, cell with vacuum) on 16 vCPUs (AMD EPYC), summing to 88 min.", "r²SCAN single point, 6 runs (cell with vacuum): from 11 min (190 atoms, 27 k-points) to 15 min (228 atoms, 18 k-points) on 32 vCPUs (AMD EPYC), summing to 75 min.", "r²SCAN single point, 4 runs (76 atoms, cell with vacuum): from 6.6 min (16 k-points) to 36 min (81 k-points) on 16 vCPUs (AMD EPYC), summing to 82 min.", "r²SCAN single point with band energies (38 atoms, 16 k-points, bands at 1 k-point): 15 s on 16 vCPUs (AMD EPYC).", "r²SCAN single point with band energies (38 atoms, 9 k-points, bands at 1 k-point): 29 s on 4 vCPUs (AMD EPYC).", "HSE06 single point with band energies (38 atoms, 9 k-points, bands at 5 k-points): 70 s on 16 vCPUs (AMD EPYC).", "Together these used 95 vCPU-hours.", "These runs were for 12 cuts of its faces together."]}}